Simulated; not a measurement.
{"material": "I4₁md TaP(001) on I-43d Sc₄C₃(100)", "family": "metals on semiconductors and insulators", "design": {"substrate": "Sc4C3", "film": "TaP", "fit": 1}, "method": "One abrupt interface between two stoichiometric slabs in vacuum, at 0 K, with the film strained to the substrate. Indices are on the axes of each space group's standard setting. Each crystal was relaxed beforehand in r²SCAN+rVV10 in VASP. The learned potential PET-MAD ranked its faces and endings, and with D3 chose the arrangement, and but for magnetic metals and some other magnets set the film's thinning and inner displacements and each slab's far face, which DFT holds as they are. r²SCAN+rVV10 in our DFT code (PAW, 480 eV, dipole correction) relaxed up to 6 Å on each side of the interface, and the same atoms of each slab alone, for up to three pairs of endings. The values are those of the pair with the highest work of separation less the cost of its two cuts, which is the potential's less what the bare slabs gain in DFT. That pair's bare substrate is then looked up in a table, made once beforehand, of the slabs that this library's calculations relaxed for the same cut of that face. The lowest in the same cell and on the same k-mesh is taken, unless one on another mesh, or in a smaller cell that tiles this one, is clearly lower. Any with more paired anions is passed over. The table's slab is run as it stands, in this cell and on this k-mesh, and here it's 0.25 J/m² lower than the search's own. So the work of separation, the substrate's bare levels and the dipole are that slab's. The bare film is the search's own, and may not be its lowest. The field that carries the joined cell's band edges to the interface is still fitted with the search's own slab. Band edges are those of the unstrained bulk crystals in HSE06, plus any spin–orbit shift, lined up by the atoms' potentials in each slab's middle, and followed to the interface along any field there.", "check_against_measurements": {"summary": "The barriers were compared with published measurements on 249 pairs, whatever face was measured and with a pair's two barriers related by its measured gap, and were 0.45 eV off for electrons and 0.53 for holes (root mean square), with the largest misses on wide gaps. Their differences between two substrates under one metal beat predicting none, though for electrons only narrowly without the gaps of over 5 eV, but those between two metals on one substrate didn't: they were 0.44 eV off against 0.38, though 70% of those measured at 0.2 eV or more had the right sign. The works were compared with those of 62 pairs, mostly from liquid drops on ceramics or glass and then raised by 28% (the median by which the solid metals' calculated surface energies exceed their liquids' measured surface tensions), and were 0.76 J/m² too high on average, most of all on nitrides, SiC and diamond, and their differences were worse than predicting none (1.04 against 0.54 J/m²). The dipole is unchecked. Where two metals' barriers were calculated to differ by 0.65 eV or more, the measured difference was typically a third of that, so a ranking of metals is the calculation's, and may not hold in real contacts. The 25 electron barriers that were calculated at 0.6 eV or less, with 1.5 eV or more for holes, were 0.5 eV too low on average. About a fifth of the library was added after this comparison: most of its magnets, ordered alloys and semimetals, every crystal of over 24 atoms, and those with Pr, Nd or a noble gas. Eleven electron barriers with those metals, seven of them Cr's, were then 0.77 eV off, or 0.43 without Cr on BN, which was 2.2 eV too low. Three more were stopped unfinished.", "properties": {"electron barrier": {"bar": "missed, with an error in a change of substrate of 0.63 eV, against a bar of 0.40 and 1.31 for predicting no change", "least_change_taken_as_resolved": "0.65 eV"}, "hole barrier": {"bar": "missed, with an error in a change of substrate of 0.80 eV, against a bar of 0.40 and 1.71 for predicting no change", "least_change_taken_as_resolved": "0.8 eV"}}, "failed": {"a barrier's change between two metals on one substrate": "an error of 0.44 eV, against a bar of 0.40 and 0.38 for predicting no change", "work of separation": "an error in a change of 1.04 J/m², against a bar of 0.45 and 0.54 for predicting no change"}}, "known_limit": "Against measurements of liquid metals on crystals with a gap, this method's works of separation did worse than predicting no change. They are those of ideal, clean faces, and can be many times the measured ones, above all on diamond, SiC and nitrides.", "warnings": ["Nothing tests how far the two crystals would react in time, or whether this interface could be grown. Other faces, endings or oxygen contents can give very different values."], "caution": "Some of these results are doubtful; see the notes after them.", "substrate": {"formula": "Sc4C3", "space_group": "I-43d", "lattice_lengths_A": [7.194, 7.194, 7.194], "face": "(100)", "cells_in_the_ending": 1, "outer_planes_before_relaxing": "C, Sc₂ at 0.4 Å, C at 0.9 Å, Sc₂ at 1.4 Å (the cut goes through a plane of C₂, and leaves it partly filled, with C)", "on_the_relaxed_bare_face": "each element's outermost atom lies at a depth of 0.0 Å for Sc and 0.9 Å for C", "hse06_gap_eV": 0.97, "r2scan_rvv10_gap_without_spin_orbit_coupling_eV": 0.53, "spin_orbit_coupling_included": false, "bare_ionisation_energy_eV": 3.13, "bare_electron_affinity_eV": 2.16}, "film": {"formula": "TaP", "space_group": "I4_1md", "lattice_lengths_A": [3.318, 3.318, 11.35], "face": "(001)", "cells_in_the_ending": 1, "outer_planes_before_relaxing": "Ta, P at 0.9 Å, Ta at 2.8 Å", "on_the_relaxed_bare_face": null, "note": "The lattice lengths are the unstrained crystal's, and the bare levels the strained film's.", "bare_work_function_eV": null}, "fit": "5 cells of TaP(001) on 1 of Sc₄C₃(100), with [120] along [001], in 51.8 Å² and 141 atoms; the film is strained by −3.0% and −3.0% in the plane and +3.1% along its normal", "values": {"electron_barrier_eV": 0.74, "hole_barrier_eV": 0.23, "work_of_separation_J_per_m2": null, "shortest_distance_across_A": 1.93, "interface_dipole_eV": null}, "standard_errors": {}, "definitions": {"electron_barrier_eV": "The substrate's conduction edge less the Fermi level.", "hole_barrier_eV": "The Fermi level less the substrate's valence edge.", "work_of_separation_J_per_m2": "The energy to part the interface into two relaxed slabs, with the film still strained.", "shortest_distance_across_A": "The shortest distance between an atom of the substrate and one of the film.", "interface_dipole_eV": "How far joining raises the film's levels against the substrate's, from where a common vacuum level puts them."}, "search": ["Sc₄C₃ ends, before relaxing and in one cell of its face, in C, Sc₂ at 0.4 Å, C at 0.9 Å, Sc₂ at 1.4 Å (the cut goes through a plane of C₂, and leaves it partly filled, with C)", "TaP ends, before relaxing and in one cell of its face, in Ta, P at 0.9 Å, Ta at 2.8 Å"], "other_endings": [], "bonding": "shortest distance across 1.93 Å (Ta–C, the film's atom first); contacts within 1.17 times their covalent radii and 0.7 Å of both atoms' shortest: Ta–C 9.7 per nm² at 1.93–2.63 Å, P–Sc 5.8 per nm² at 2.74–3.21 Å, Ta–Sc 17.4 per nm² at 2.83–3.50 Å", "structure": {"cell_A": [[7.194, 0.0, 0.0], [0.0, 7.194, 0.0], [0.0, 0.0, 50.4]], "symbols": "C Sc Sc C Sc Sc C C Sc Sc C Sc Sc C C Sc Sc C Sc Sc C C Sc Sc C Sc Sc C C Sc Sc C Sc Sc C C Sc Sc C Sc Sc C C Sc Sc C Sc Sc C C Sc Sc C Sc Sc C C Sc Sc C Sc Sc C C Sc Sc C Sc Sc C C Sc Sc C Sc Sc C C Sc Sc C Sc Sc C C Sc Sc C Sc Sc C P Ta P Ta P Ta P Ta P Ta P Ta P Ta P Ta P Ta P Ta P Ta P Ta P Ta P Ta P Ta P Ta P Ta P Ta P Ta P Ta P Ta P Ta P Ta P Ta P Ta", "substrate_atoms": 91, "positions_from_the_learned_potential_A": [[6.37, 4.83, 7.3], [4.6, 5.8, 6.76], [6.26, 2.55, 7.22], [5.19, 0.57, 7.63], [3.02, 0.51, 8.25], [0.07, 6.89, 7.9], [2.95, 5.46, 8.43], [0.98, 1.9, 8.26], [3.4, 3.33, 8.86], [0.57, 4.15, 8.89], [5.49, 3.53, 9.63], [5.12, 5.69, 9.77], [5.67, 1.4, 9.93], [3.5, 1.03, 10.31], [0.06, 6.43, 10.14], [1.33, 1.52, 10.55], [2.22, 5.86, 10.62], [1.81, 3.69, 11.02], [6.8, 3.94, 11.67], [3.95, 3.26, 11.69], [6.37, 1.78, 12.08], [4.54, 5.43, 12.0], [6.83, 6.83, 12.39], [3.96, 0.36, 12.39], [1.8, 0.0, 12.93], [1.44, 2.16, 13.46], [2.16, 5.03, 13.46], [0.0, 4.5, 13.83], [3.6, 2.7, 13.83], [5.03, 5.03, 14.19], [5.76, 2.16, 14.19], [5.4, 0.0, 14.73], [3.24, 0.36, 15.26], [0.36, 6.83, 15.26], [2.7, 5.4, 15.62], [0.9, 1.8, 15.62], [3.24, 3.24, 15.99], [0.36, 3.96, 15.99], [5.4, 3.6, 16.52], [5.03, 5.76, 17.06], [5.76, 1.44, 17.06], [3.6, 0.9, 17.42], [0.0, 6.29, 17.42], [1.44, 1.44, 17.78], [2.16, 5.76, 17.78], [1.8, 3.6, 18.32], [6.83, 3.96, 18.86], [3.96, 3.24, 18.86], [6.29, 1.8, 19.22], [4.5, 5.4, 19.22], [6.83, 6.83, 19.58], [3.96, 0.36, 19.58], [1.8, 0.0, 20.12], [1.44, 2.16, 20.66], [2.16, 5.03, 20.66], [0.0, 4.5, 21.02], [3.6, 2.7, 21.02], [5.03, 5.03, 21.38], [5.76, 2.16, 21.38], [5.4, 0.0, 21.92], [3.24, 0.36, 22.46], [0.36, 6.83, 22.46], [2.7, 5.4, 22.82], [0.9, 1.8, 22.82], [3.24, 3.24, 23.18], [0.36, 3.96, 23.18], [5.4, 3.6, 23.72], [5.03, 5.76, 24.26], [5.76, 1.44, 24.26], [3.61, 0.86, 24.61], [0.01, 6.3, 24.6], [1.47, 1.4, 24.86], [2.14, 5.7, 25.07], [1.77, 3.58, 25.67], [6.73, 4.01, 26.14], [3.94, 3.23, 26.21], [6.28, 1.83, 26.44], [4.63, 5.35, 26.39], [6.75, 6.82, 26.66], [3.99, 0.24, 26.72], [1.79, 7.04, 27.32], [1.27, 2.04, 27.41], [1.99, 4.77, 28.19], [6.96, 4.5, 28.52], [3.63, 3.0, 28.58], [4.82, 5.11, 28.66], [5.85, 2.22, 28.72], [5.22, 0.09, 28.95], [3.0, 0.8, 29.26], [0.28, 6.76, 29.25], [0.81, 1.77, 29.41], [0.23, 6.57, 43.64], [0.95, 1.53, 42.66], [1.67, 0.09, 40.71], [6.71, 0.81, 39.7], [0.95, 1.54, 37.8], [0.23, 6.57, 36.79], [6.69, 0.8, 34.88], [1.67, 0.08, 33.91], [0.2, 6.48, 31.97], [6.84, 4.36, 30.79], [1.67, 3.69, 43.64], [2.39, 5.84, 42.66], [3.11, 4.41, 40.71], [0.95, 5.13, 39.7], [2.39, 5.85, 37.8], [1.67, 3.69, 36.79], [0.95, 5.13, 34.89], [3.12, 4.43, 33.91], [1.67, 3.72, 32.06], [0.89, 1.53, 31.33], [4.55, 5.13, 43.64], [5.27, 0.09, 42.66], [5.99, 5.85, 40.71], [3.83, 6.57, 39.7], [5.26, 0.1, 37.8], [4.54, 5.13, 36.79], [3.84, 6.58, 34.88], [5.98, 5.82, 33.89], [4.65, 5.06, 31.9], [3.73, 3.07, 30.84], [5.98, 2.25, 43.64], [6.71, 4.41, 42.66], [0.23, 2.97, 40.71], [5.27, 3.69, 39.7], [6.7, 4.41, 37.8], [5.98, 2.26, 36.79], [5.26, 3.69, 34.89], [0.2, 2.98, 33.93], [5.87, 2.35, 31.93], [5.24, 0.09, 31.05], [3.11, 0.81, 43.64], [3.83, 2.97, 42.66], [4.55, 1.53, 40.71], [2.39, 2.25, 39.7], [3.83, 2.97, 37.8], [3.11, 0.82, 36.79], [2.38, 2.26, 34.88], [4.54, 1.56, 33.9], [3.14, 0.88, 31.98], [2.43, 5.84, 31.21]], "relaxed_positions_A": [[6.37, 4.83, 7.3], [4.6, 5.8, 6.76], [6.26, 2.55, 7.22], [5.19, 0.57, 7.63], [3.02, 0.51, 8.25], [0.07, 6.89, 7.9], [2.95, 5.46, 8.43], [0.98, 1.9, 8.26], [3.4, 3.33, 8.86], [0.57, 4.15, 8.89], [5.49, 3.53, 9.63], [5.12, 5.69, 9.77], [5.67, 1.4, 9.93], [3.5, 1.03, 10.31], [0.06, 6.43, 10.14], [1.33, 1.52, 10.55], [2.22, 5.86, 10.62], [1.81, 3.69, 11.02], [6.8, 3.94, 11.67], [3.95, 3.26, 11.69], [6.37, 1.78, 12.08], [4.54, 5.43, 12.0], [6.83, 6.83, 12.39], [3.96, 0.36, 12.39], [1.8, 0.0, 12.93], [1.44, 2.16, 13.46], [2.16, 5.03, 13.46], [0.0, 4.5, 13.83], [3.6, 2.7, 13.83], [5.03, 5.03, 14.19], [5.76, 2.16, 14.19], [5.4, 0.0, 14.73], [3.24, 0.36, 15.26], [0.36, 6.83, 15.26], [2.7, 5.4, 15.62], [0.9, 1.8, 15.62], [3.24, 3.24, 15.99], [0.36, 3.96, 15.99], [5.4, 3.6, 16.52], [5.03, 5.76, 17.06], [5.76, 1.44, 17.06], [3.6, 0.9, 17.42], [0.0, 6.29, 17.42], [1.44, 1.44, 17.78], [2.16, 5.76, 17.78], [1.8, 3.6, 18.32], [6.83, 3.96, 18.86], [3.96, 3.24, 18.86], [6.29, 1.8, 19.22], [4.5, 5.4, 19.22], [6.83, 6.83, 19.58], [3.96, 0.36, 19.58], [1.8, 0.0, 20.12], [1.44, 2.16, 20.66], [2.16, 5.03, 20.66], [0.0, 4.5, 21.02], [3.6, 2.7, 21.02], [5.03, 5.03, 21.38], [5.76, 2.16, 21.38], [5.4, 0.0, 21.92], [3.24, 0.36, 22.46], [0.36, 6.83, 22.46], [2.7, 5.4, 22.82], [0.9, 1.8, 22.82], [3.24, 3.24, 23.18], [0.36, 3.96, 23.18], [5.4, 3.6, 23.72], [5.03, 5.76, 24.26], [5.76, 1.44, 24.26], [3.6, 0.88, 24.6], [0.01, 6.29, 24.61], [1.46, 1.43, 24.96], [2.16, 5.72, 25.03], [1.79, 3.59, 25.64], [6.79, 4.02, 26.11], [3.95, 3.22, 26.17], [6.31, 1.85, 26.37], [4.55, 5.34, 26.39], [6.82, 6.91, 26.69], [4.0, 0.24, 26.71], [1.82, 7.21, 27.32], [1.36, 2.29, 27.73], [2.19, 4.95, 28.08], [7.15, 4.46, 28.41], [3.6, 2.94, 28.52], [5.0, 5.05, 28.69], [5.76, 2.19, 28.56], [5.33, 0.03, 28.84], [3.16, 0.71, 29.29], [0.38, 6.73, 29.27], [0.49, 1.85, 29.61], [0.44, 6.48, 43.75], [1.16, 1.44, 42.76], [1.88, 0.01, 40.81], [6.92, 0.73, 39.8], [1.16, 1.45, 37.9], [0.44, 6.49, 36.9], [6.9, 0.71, 34.97], [1.87, 0.0, 33.97], [0.39, 6.35, 31.98], [7.05, 4.13, 30.73], [1.88, 3.6, 43.75], [2.6, 5.76, 42.76], [3.32, 4.32, 40.81], [1.16, 5.04, 39.8], [2.6, 5.77, 37.9], [1.88, 3.61, 36.9], [1.16, 5.05, 34.98], [3.34, 4.34, 33.96], [1.9, 3.64, 32.07], [1.13, 1.43, 31.38], [4.76, 5.04, 43.75], [5.48, 0.0, 42.76], [6.2, 5.76, 40.81], [4.04, 6.48, 39.8], [5.47, 0.01, 37.9], [4.75, 5.05, 36.9], [4.04, 6.49, 34.97], [6.19, 5.74, 33.93], [4.88, 5.01, 31.9], [3.97, 2.99, 30.9], [6.19, 2.16, 43.75], [6.92, 4.32, 42.76], [0.44, 2.88, 40.81], [5.48, 3.6, 39.8], [6.91, 4.33, 37.9], [6.19, 2.17, 36.9], [5.47, 3.62, 35.0], [0.43, 2.89, 34.0], [6.09, 2.23, 32.09], [5.45, 0.07, 31.05], [3.32, 0.72, 43.75], [4.04, 2.88, 42.76], [4.76, 1.45, 40.81], [2.6, 2.16, 39.8], [4.04, 2.89, 37.9], [3.32, 0.73, 36.9], [2.59, 2.18, 34.99], [4.74, 1.48, 33.99], [3.38, 0.76, 32.04], [2.64, 5.77, 31.17]], "largest_force_eV_per_A": 0.067}, "notes_on_the_results": {"warnings": ["Alone, the slab of Sc₄C₃ has states deep in its gap, as a face that isn't fully reconstructed does. Its bare levels, the dipole and the work may therefore be far from a real surface's, and so may the line-up where the crystals hardly bond.", "TaP has few states at its Fermi level, which its faces, strain or doping can therefore move, and it's calculated without spin–orbit coupling.", "Alone, the slab of Sc₄C₃ has rearranged, moving an atom of C by 2.2 Å. Its bare levels are that slab's, and the work is measured against it.", "The method joins the film to the table's slab again only where under 0.5 J/m² of work is left, so this joined cell is the search's own, and may not be the lowest. A lower one would have a higher work, and could have another line-up and dipole.", "The comparison with measurements had each search's own bare slabs and joined cell, so it doesn't test a work that is found this way."], "why_null": "Values of work_of_separation_J_per_m2, on_the_relaxed_bare_face, bare_work_function_eV and interface_dipole_eV that aren't known to be sound are left out."}, "run_times": ["structure search with the learned potential PET-MAD and D3 (141 atoms): 213 s on 16 vCPUs (Intel Xeon).", "r²SCAN+rVV10 potentials and edges of a bulk crystal in our DFT code (14 atoms): 11 s on 16 vCPUs (Intel Xeon).", "HSE06 band edges of a bulk crystal in our DFT code (14 atoms): 14 s on 16 vCPUs (AMD EPYC).", "r²SCAN+rVV10 relaxation of a slab in our DFT code, 3 runs (50 to 141 atoms): 66 to 639 s each on 16 vCPUs (AMD EPYC).", "r²SCAN+rVV10 single point of a slab in our DFT code, 2 runs (91 to 141 atoms): 122 to 323 s each on 60 vCPUs (AMD EPYC).", "r²SCAN+rVV10 single point of a slab in our DFT code (50 atoms): 82 s on 16 vCPUs (AMD EPYC).", "r²SCAN+rVV10 single point of the table's slab in our DFT code (91 atoms): 118 s on 60 vCPUs (Intel Xeon).", "HSE06 band edges of Sc₄C₃, at listed points and over the zone, in our DFT code (14 atoms): 19 s on 16 vCPUs (Intel Xeon)."]}